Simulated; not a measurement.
{"material": "Amm2 KNbO₃(010) on P2₁/c Pb₂O₃(100)", "family": "junctions of semiconductors and insulators", "design": {"substrate": "Pb2O3", "film": "KNbO3", "fit": 1}, "method": "One abrupt interface between two stoichiometric slabs in vacuum, at 0 K, with the film strained to the substrate. Indices are on the axes of each space group's standard setting. Each crystal was relaxed beforehand in r²SCAN+rVV10 in VASP. The learned potential PET-MAD ranked its faces and endings, and with D3 chose the arrangement, and but for magnetic metals and some other magnets set the film's thinning and inner displacements and each slab's far face, which DFT holds as they are. r²SCAN+rVV10 in our DFT code (PAW, 480 eV, dipole correction) relaxed up to 6 Å on each side of the interface, and the same atoms of each slab alone, for up to three pairs of endings. The values are those of the pair with the highest work of separation less the cost of its two cuts, which is the potential's less what the bare slabs gain in DFT. Band edges are those of the unstrained bulk crystals in HSE06, plus any spin–orbit shift from r²SCAN in VASP, lined up by the atoms' potentials in each slab's middle, and followed to the interface along any field there.", "check_against_measurements": {"summary": "The valence offsets were compared with published measurements on 103 pairs, whatever face was measured, and the conduction offsets on 40, many of them derived from measured gaps. They were 0.91 and 0.93 eV off (root mean square). Half of the valence offsets were within 0.38 eV, but 19 missed by over 1 eV, and the worst by 3.9 eV. Sorted afterwards, those with a face that is said to be made neutral by a partly filled plane, or with a warning of a field, did no better than predicting no change, and those with a gap of over 6 eV were about 1.2 eV off. The work and the dipole are unchecked. About a fifth of the library was added after this comparison: most of its magnets, ordered alloys and semimetals, every crystal of over 24 atoms, and those with Pr, Nd or a noble gas.", "properties": {"valence offset": {"bar": "missed, with a mean error in a change of 0.92 eV, against a bar of 0.35 and 1.76 for predicting no change", "least_change_taken_as_resolved": "0.95 eV"}, "conduction offset": {"bar": "missed, with a mean error in a change of 0.70 eV, against a bar of 0.35 and 1.42 for predicting no change", "least_change_taken_as_resolved": "0.95 eV"}}}, "warnings": ["Nothing tests how far the two crystals would react in time, or whether this interface could be grown. Other faces, endings or oxygen contents can give very different values."], "caution": "Some of these results are doubtful; see the notes after them.", "substrate": {"formula": "Pb2O3", "space_group": "P2_1/c", "lattice_lengths_A": [7.562, 5.659, 7.824], "face": "(100)", "cells_in_the_ending": 1, "outer_planes_before_relaxing": "Pb₂O₂, O₂ at 1.4 Å, Pb₂O₂ at 2.2 Å", "on_the_relaxed_bare_face": "each element's outermost atom lies at a depth of 0.0 Å for Pb and 0.1 Å for O", "hse06_gap_eV": 1.99, "r2scan_rvv10_gap_without_spin_orbit_coupling_eV": 1.41, "spin_orbit_coupling_included": true, "bare_ionisation_energy_eV": 6.07, "bare_electron_affinity_eV": 4.09}, "film": {"formula": "KNbO3", "space_group": "Amm2", "lattice_lengths_A": [3.965, 5.683, 5.701], "face": "(010)", "cells_in_the_ending": 1, "outer_planes_before_relaxing": "O, KNbO at 1.4 Å, O₂ at 2.8 Å (the cut goes through a plane of O₂, and leaves it partly filled, with O)", "on_the_relaxed_bare_face": "each element's outermost atom lies at a depth of 0.0 Å for O, 1.0 Å for K and 1.3 Å for Nb", "note": "The lattice lengths are the unstrained crystal's, and the bare levels the strained film's.", "hse06_gap_eV": 3.29, "r2scan_rvv10_gap_without_spin_orbit_coupling_eV": 2.38, "spin_orbit_coupling_included": true, "bare_ionisation_energy_eV": 7.7, "bare_electron_affinity_eV": 4.41}, "fit": "2 cells of KNbO₃(010) on 1 of Pb₂O₃(100), with [001] along [010], in 44.3 Å² and 150 atoms; the film is strained by −0.8% and −1.4% in the plane and +1.1% along its normal", "values": {"valence_offset_eV": -1.7, "conduction_offset_eV": -0.39, "work_of_separation_J_per_m2": 0.64, "shortest_distance_across_A": 2.66, "interface_dipole_eV": -0.07, "alignment": "staggered (type II), with the lower conduction edge in KNbO₃ and the higher valence edge in Pb₂O₃"}, "standard_errors": {}, "definitions": {"valence_offset_eV": "The film's valence edge less the substrate's.", "conduction_offset_eV": "The film's conduction edge less the substrate's.", "work_of_separation_J_per_m2": "The energy to part the interface into two relaxed slabs, with the film still strained.", "shortest_distance_across_A": "The shortest distance between an atom of the substrate and one of the film.", "interface_dipole_eV": "How far joining raises the film's levels against the substrate's, from where a common vacuum level puts them."}, "search": ["the learned potential PET-MAD, with D3's dispersion, relaxed 32 placings, and has a work of separation of 0.66 J/m² for this one", "Pb₂O₃ ends, before relaxing and in one cell of its face, in Pb₂O₂, O₂ at 1.4 Å, Pb₂O₂ at 2.2 Å", "KNbO₃ ends, before relaxing and in one cell of its face, in O, KNbO at 1.4 Å, O₂ at 2.8 Å (the cut goes through a plane of O₂, and leaves it partly filled, with O)"], "other_endings": [], "bonding": "shortest distance across 2.66 Å (K–O, the film's atom first); contacts within 1.17 times their covalent radii and 0.7 Å of both atoms' shortest: K–O 4.5 per nm² at 2.66–2.67 Å, K–Pb 2.3 per nm² at 3.36 Å", "structure": {"cell_A": [[5.659, 0.0, 0.0], [0.0, 7.824, 0.0], [0.0, 0.0, 61.44]], "symbols": "Pb Pb O O O O Pb Pb O O O O Pb Pb O O O O Pb Pb Pb Pb O O O O Pb Pb O O O O Pb Pb O O O O Pb Pb Pb Pb O O O O Pb Pb O O O O Pb Pb O O O O Pb Pb Pb Pb O O O O Pb Pb O O O O Pb Pb O O O O Pb Pb O K Nb O O O K Nb O O O K Nb O O O K Nb O O O K Nb O O O K Nb O O O K Nb O O O K Nb O O O K Nb O O O K Nb O O O K Nb O O O K Nb O O O K Nb O O O K Nb O O", "substrate_atoms": 80, "positions_from_the_learned_potential_A": [[4.27, 6.91, 6.75], [4.22, 3.0, 6.75], [2.29, 7.8, 6.86], [0.54, 3.89, 6.87], [5.07, 1.15, 7.97], [3.42, 5.06, 7.97], [1.41, 4.34, 8.65], [1.42, 0.43, 8.65], [2.55, 2.39, 8.81], [0.28, 6.3, 8.82], [3.2, 7.55, 9.89], [5.29, 3.63, 9.89], [4.22, 5.57, 9.99], [4.27, 1.66, 9.99], [0.56, 0.9, 10.6], [2.26, 4.81, 10.6], [3.55, 2.05, 11.93], [4.94, 5.96, 11.93], [1.36, 2.69, 12.06], [1.47, 6.61, 12.06], [4.3, 4.28, 13.6], [4.19, 0.37, 13.6], [2.11, 4.93, 13.73], [0.72, 1.01, 13.73], [5.14, 6.1, 14.98], [3.35, 2.19, 14.98], [1.44, 1.35, 15.69], [1.39, 5.27, 15.69], [2.45, 7.21, 15.85], [0.38, 3.3, 15.85], [3.21, 4.62, 16.77], [5.28, 0.71, 16.77], [4.22, 2.66, 16.93], [4.27, 6.57, 16.93], [0.52, 5.74, 17.64], [2.31, 1.83, 17.64], [3.55, 6.91, 18.89], [4.94, 3.0, 18.89], [1.36, 7.56, 19.02], [1.47, 3.65, 19.02], [4.3, 1.32, 20.56], [4.19, 5.23, 20.56], [2.11, 1.97, 20.69], [0.72, 5.88, 20.69], [5.14, 3.14, 21.94], [3.35, 7.05, 21.94], [1.44, 6.22, 22.65], [1.39, 2.31, 22.65], [2.45, 4.26, 22.8], [0.38, 0.34, 22.8], [3.21, 1.66, 23.73], [5.28, 5.58, 23.73], [4.22, 7.52, 23.89], [4.27, 3.61, 23.89], [0.52, 2.78, 24.6], [2.31, 6.69, 24.6], [3.55, 3.95, 25.85], [4.94, 0.04, 25.85], [1.36, 4.6, 25.98], [1.47, 0.69, 25.98], [4.3, 6.18, 27.52], [4.19, 2.27, 27.52], [2.11, 6.83, 27.65], [0.72, 2.92, 27.65], [5.11, 0.16, 28.95], [3.36, 4.07, 28.94], [1.43, 3.28, 29.6], [1.39, 7.19, 29.59], [2.43, 1.32, 29.86], [0.38, 5.22, 29.77], [3.16, 6.5, 30.69], [5.31, 2.58, 30.71], [4.22, 4.53, 30.91], [4.26, 0.6, 30.94], [0.57, 7.63, 31.58], [2.26, 3.75, 31.59], [3.53, 1.02, 32.84], [4.95, 5.02, 32.76], [1.46, 1.78, 32.76], [1.4, 5.71, 32.82], [0.57, 3.83, 54.69], [4.73, 1.88, 53.7], [1.71, 3.83, 53.34], [2.14, 1.88, 53.46], [0.58, 3.83, 51.9], [3.5, 3.83, 52.06], [1.88, 1.88, 50.51], [4.59, 3.85, 50.55], [4.82, 1.87, 50.53], [3.37, 3.83, 49.13], [0.54, 3.82, 49.1], [4.68, 1.9, 47.68], [1.76, 3.9, 47.68], [1.99, 1.88, 47.68], [0.54, 3.83, 46.26], [3.37, 3.82, 46.23], [1.85, 1.9, 44.8], [4.59, 3.9, 44.81], [4.82, 1.88, 44.81], [3.37, 3.83, 43.39], [0.54, 3.82, 43.36], [4.68, 1.9, 41.93], [1.76, 3.9, 41.93], [1.99, 1.88, 41.93], [0.52, 3.84, 40.54], [3.32, 3.84, 40.41], [1.87, 1.89, 39.12], [4.6, 3.86, 39.04], [4.81, 1.89, 39.12], [3.54, 3.84, 37.49], [0.59, 3.84, 37.71], [4.64, 1.94, 35.06], [1.81, 3.85, 36.37], [2.18, 1.87, 36.2], [0.94, 3.84, 34.79], [0.57, 7.74, 54.69], [4.73, 5.79, 53.7], [1.71, 7.74, 53.34], [2.14, 5.79, 53.46], [0.58, 7.74, 51.9], [3.5, 7.74, 52.06], [1.88, 5.8, 50.51], [4.59, 7.76, 50.55], [4.82, 5.78, 50.53], [3.37, 7.74, 49.13], [0.54, 7.73, 49.1], [4.68, 5.81, 47.68], [1.76, 7.81, 47.68], [1.99, 5.79, 47.68], [0.54, 7.74, 46.26], [3.37, 7.73, 46.23], [1.85, 5.81, 44.8], [4.59, 7.81, 44.81], [4.82, 5.79, 44.81], [3.37, 7.74, 43.39], [0.54, 7.73, 43.36], [4.68, 5.81, 41.93], [1.76, 7.81, 41.93], [1.99, 5.79, 41.93], [0.52, 7.75, 40.55], [3.32, 7.75, 40.43], [1.87, 5.81, 39.12], [4.59, 7.77, 39.04], [4.82, 5.79, 39.11], [3.51, 7.75, 37.53], [0.59, 7.76, 37.74], [4.66, 5.77, 35.28], [1.75, 7.77, 36.34], [2.16, 5.81, 36.23], [0.73, 7.75, 34.85]], "relaxed_positions_A": [[4.27, 6.91, 6.75], [4.22, 3.0, 6.75], [2.29, 7.8, 6.86], [0.54, 3.89, 6.87], [5.07, 1.15, 7.97], [3.42, 5.06, 7.97], [1.41, 4.34, 8.65], [1.42, 0.43, 8.65], [2.55, 2.39, 8.81], [0.28, 6.3, 8.82], [3.2, 7.55, 9.89], [5.29, 3.63, 9.89], [4.22, 5.57, 9.99], [4.27, 1.66, 9.99], [0.56, 0.9, 10.6], [2.26, 4.81, 10.6], [3.55, 2.05, 11.93], [4.94, 5.96, 11.93], [1.36, 2.69, 12.06], [1.47, 6.61, 12.06], [4.3, 4.28, 13.6], [4.19, 0.37, 13.6], [2.11, 4.93, 13.73], [0.72, 1.01, 13.73], [5.14, 6.1, 14.98], [3.35, 2.19, 14.98], [1.44, 1.35, 15.69], [1.39, 5.27, 15.69], [2.45, 7.21, 15.85], [0.38, 3.3, 15.85], [3.21, 4.62, 16.77], [5.28, 0.71, 16.77], [4.22, 2.66, 16.93], [4.27, 6.57, 16.93], [0.52, 5.74, 17.64], [2.31, 1.83, 17.64], [3.55, 6.91, 18.89], [4.94, 3.0, 18.89], [1.36, 7.56, 19.02], [1.47, 3.65, 19.02], [4.3, 1.32, 20.56], [4.19, 5.23, 20.56], [2.11, 1.97, 20.69], [0.72, 5.88, 20.69], [5.14, 3.14, 21.94], [3.35, 7.05, 21.94], [1.44, 6.22, 22.65], [1.39, 2.31, 22.65], [2.45, 4.26, 22.8], [0.38, 0.34, 22.8], [3.21, 1.66, 23.73], [5.28, 5.58, 23.73], [4.22, 7.52, 23.89], [4.27, 3.61, 23.89], [0.52, 2.78, 24.6], [2.31, 6.69, 24.6], [3.55, 3.95, 25.85], [4.94, 0.04, 25.85], [1.36, 4.6, 25.98], [1.47, 0.69, 25.98], [4.3, 6.18, 27.52], [4.19, 2.27, 27.52], [2.11, 6.83, 27.65], [0.72, 2.92, 27.65], [5.11, 0.16, 28.94], [3.37, 4.07, 28.93], [1.43, 3.28, 29.59], [1.39, 7.19, 29.59], [2.42, 1.31, 29.83], [0.38, 5.22, 29.75], [3.17, 6.5, 30.68], [5.3, 2.58, 30.71], [4.22, 4.54, 30.89], [4.27, 0.6, 30.92], [0.57, 7.63, 31.56], [2.26, 3.75, 31.57], [3.52, 1.02, 32.81], [4.95, 5.01, 32.75], [1.45, 1.77, 32.74], [1.4, 5.7, 32.81], [0.57, 3.84, 54.64], [4.72, 1.88, 53.65], [1.7, 3.83, 53.29], [2.13, 1.88, 53.41], [0.58, 3.83, 51.85], [3.49, 3.83, 52.01], [1.87, 1.89, 50.46], [4.58, 3.85, 50.5], [4.81, 1.88, 50.48], [3.36, 3.83, 49.08], [0.53, 3.82, 49.05], [4.67, 1.9, 47.63], [1.75, 3.9, 47.63], [1.98, 1.88, 47.63], [0.53, 3.83, 46.21], [3.36, 3.82, 46.18], [1.85, 1.9, 44.76], [4.58, 3.9, 44.76], [4.81, 1.88, 44.76], [3.36, 3.83, 43.34], [0.53, 3.82, 43.31], [4.67, 1.9, 41.88], [1.75, 3.9, 41.88], [1.98, 1.88, 41.88], [0.5, 3.85, 40.49], [3.3, 3.84, 40.37], [1.86, 1.89, 39.08], [4.6, 3.86, 39.01], [4.79, 1.89, 39.08], [3.55, 3.85, 37.44], [0.58, 3.84, 37.67], [4.66, 1.95, 35.03], [1.81, 3.85, 36.33], [2.19, 1.88, 36.15], [0.96, 3.85, 34.75], [0.57, 7.75, 54.64], [4.72, 5.79, 53.65], [1.7, 7.75, 53.29], [2.13, 5.79, 53.41], [0.58, 7.75, 51.85], [3.49, 7.75, 52.01], [1.87, 5.8, 50.46], [4.58, 7.76, 50.5], [4.81, 5.79, 50.48], [3.36, 7.74, 49.08], [0.53, 7.74, 49.05], [4.67, 5.81, 47.63], [1.75, 7.81, 47.63], [1.98, 5.79, 47.63], [0.53, 7.74, 46.21], [3.36, 7.74, 46.18], [1.85, 5.81, 44.76], [4.58, 7.81, 44.76], [4.81, 5.79, 44.76], [3.36, 7.74, 43.34], [0.53, 7.74, 43.31], [4.67, 5.81, 41.88], [1.75, 7.81, 41.88], [1.98, 5.79, 41.88], [0.5, 7.76, 40.5], [3.31, 7.75, 40.39], [1.86, 5.82, 39.08], [4.59, 7.77, 39.0], [4.8, 5.8, 39.06], [3.51, 7.75, 37.48], [0.59, 7.77, 37.69], [4.68, 5.78, 35.29], [1.75, 7.77, 36.3], [2.17, 5.82, 36.19], [0.74, 7.74, 34.81]], "largest_force_eV_per_A": 0.023}, "notes_on_the_results": {"warnings": ["KNbO₃'s bare levels, and so the dipole, are those of its partly filled plane, and may be far from a real surface's. So may the line-up, where the crystals hardly bond."]}, "run_times": ["structure search with the learned potential PET-MAD and D3 (150 atoms): 470 s on 16 vCPUs (AMD EPYC).", "r²SCAN+rVV10 potentials and edges of a bulk crystal in our DFT code, 2 runs (5 to 20 atoms): 8 to 25 s each on 16 vCPUs (Intel Xeon).", "HSE06 band edges of a bulk crystal in our DFT code (20 atoms): 13 s on 60 vCPUs (AMD EPYC).", "HSE06 band edges of a bulk crystal in our DFT code (5 atoms): 6 s on 16 vCPUs (AMD EPYC).", "r²SCAN+rVV10 relaxation of a slab in our DFT code, 3 runs (70 to 150 atoms): 49 to 627 s each on 16 vCPUs (AMD EPYC, Intel Xeon).", "r²SCAN+rVV10 single point of a slab in our DFT code, 3 runs (70 to 150 atoms): 51 to 238 s each on 16 vCPUs (AMD EPYC, Intel Xeon)."]}